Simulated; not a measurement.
{"series": "Paramagnetic pairs with Li on a site of Zn in crystalline InGaZnO₄, with Ga and Zn ordered in rows, at the charge -1", "what_changes": "its partner (a small v is a vacancy)", "about": "These values are gathered from the members' own records, and the series may have further members that aren't given here. A pair of members is compared in the methods that have both. The methods disagree on it if two put it in opposite orders, each by more than any stated margin, and it's otherwise too close to tell if one is within that margin. Signs are counted likewise. A percentage is null where the mean size is within the margin. Agreement between methods doesn't show that they're right.", "quantities": [{"quantity": "the principal hyperfine coupling of ⁶⁹Ga, for the shell and along the axis where it's largest in HSE06, in MHz", "methods_and_checks": ["These are calculated by DFT in VASP, in HSE06, a dielectric-dependent PBE0, r²SCAN and PBEsol, all at HSE06's static structure, with no spin–orbit coupling. Even in the hybrids, a small isotropic part can be off by tens of per cent or more for that reason, as each record's tests on radicals show. Each cell has one k-point. For the same spin density a coupling goes as 1/S. Against measured couplings, HSE06's median error in size was 7% for nuclei other than transition-metal guests' own, which passed our check, and 39% for those, which missed it: d³ and d⁵ ions were too small, and the d⁷ and d⁸ ions of Co, Ni and Cu too large."], "members": [{"member": "F_i, S = 1/2", "HSE06": -90.8, "DD-PBE0": -90.4, "r²SCAN": -86.6, "PBEsol": -71.4}, {"member": "Li_Zn, S = 1/2", "HSE06": -105.0, "DD-PBE0": -104.0, "r²SCAN": -105.0, "PBEsol": -98.7}, {"member": "N_O, S = 1/2", "note": "on site 3 of O's 4 kinds (2 Ga and 2 Zn at a mean 2.03 Å in the crystal)", "HSE06": -136.0, "DD-PBE0": -135.0, "r²SCAN": -140.0, "PBEsol": -125.0}, {"member": "Zn_Ga, S = 1/2", "HSE06": -39.1, "DD-PBE0": -38.9, "r²SCAN": -41.1, "PBEsol": -29.6}], "agreement": {"margin": 1.0, "all methods": {"on_each_member's_sign": {"agree": 4, "disagree": 0}, "on_each_pair's_order": {"agree": 6, "disagree": 0}}, "DD-PBE0 against HSE06": {"on_each_member's_sign": {"agree": 4, "disagree": 0}, "on_each_pair's_order": {"agree": 6, "disagree": 0}, "mean_difference": 0.65, "mean_absolute_difference_as_percent_of_the_mean_size": 0.7, "mean_absolute_difference_in_changes_between_members_as_percent_of_their_mean_size": 1.0}, "r²SCAN against HSE06": {"on_each_member's_sign": {"agree": 4, "disagree": 0}, "on_each_pair's_order": {"agree": 6, "disagree": 0}, "mean_difference": -0.45, "mean_absolute_difference_as_percent_of_the_mean_size": 2.8, "mean_absolute_difference_in_changes_between_members_as_percent_of_their_mean_size": 8.7}, "PBEsol against HSE06": {"on_each_member's_sign": {"agree": 4, "disagree": 0}, "on_each_pair's_order": {"agree": 6, "disagree": 0}, "mean_difference": 11.5, "mean_absolute_difference_as_percent_of_the_mean_size": 12.5, "mean_absolute_difference_in_changes_between_members_as_percent_of_their_mean_size": 13.4}}}, {"quantity": "the principal hyperfine coupling of ¹¹⁵In, for the shell and along the axis where it's largest in HSE06, in MHz", "methods_and_checks": ["These are calculated by DFT in VASP, in HSE06, a dielectric-dependent PBE0, r²SCAN and PBEsol, all at HSE06's static structure, with no spin–orbit coupling. Even in the hybrids, a small isotropic part can be off by tens of per cent or more for that reason, as each record's tests on radicals show. Each cell has one k-point. For the same spin density a coupling goes as 1/S. Against measured couplings, HSE06's median error in size was 7% for nuclei other than transition-metal guests' own, which passed our check, and 39% for those, which missed it: d³ and d⁵ ions were too small, and the d⁷ and d⁸ ions of Co, Ni and Cu too large."], "members": [{"member": "F_i, S = 1/2", "HSE06": -4.17, "DD-PBE0": -3.95, "r²SCAN": -5.17, "PBEsol": -4.86}, {"member": "Li_Zn, S = 1/2", "HSE06": -19.8, "DD-PBE0": -19.4, "r²SCAN": -15.8, "PBEsol": -10.3}, {"member": "N_O, S = 1/2", "note": "on site 3 of O's 4 kinds (2 Ga and 2 Zn at a mean 2.03 Å in the crystal)", "HSE06": -35.6, "DD-PBE0": -35.2, "r²SCAN": -35.8, "PBEsol": -29.0}, {"member": "Zn_Ga, S = 1/2", "HSE06": -21.9, "DD-PBE0": -21.5, "r²SCAN": -21.2, "PBEsol": -19.2}], "agreement": {"margin": 1.0, "all methods": {"on_each_member's_sign": {"agree": 4, "disagree": 0}, "on_each_pair's_order": {"agree": 6, "disagree": 0}}, "DD-PBE0 against HSE06": {"on_each_member's_sign": {"agree": 4, "disagree": 0}, "on_each_pair's_order": {"agree": 6, "disagree": 0}, "mean_difference": 0.355, "mean_absolute_difference_as_percent_of_the_mean_size": 1.7, "mean_absolute_difference_in_changes_between_members_as_percent_of_their_mean_size": 0.6}, "r²SCAN against HSE06": {"on_each_member's_sign": {"agree": 4, "disagree": 0}, "on_each_pair's_order": {"agree": 6, "disagree": 0}, "mean_difference": 0.875, "mean_absolute_difference_as_percent_of_the_mean_size": 7.2, "mean_absolute_difference_in_changes_between_members_as_percent_of_their_mean_size": 16.5}, "PBEsol against HSE06": {"on_each_member's_sign": {"agree": 4, "disagree": 0}, "on_each_pair's_order": {"agree": 6, "disagree": 0}, "mean_difference": 4.53, "mean_absolute_difference_as_percent_of_the_mean_size": 23.9, "mean_absolute_difference_in_changes_between_members_as_percent_of_their_mean_size": 35.8}}}, {"quantity": "the principal hyperfine coupling of ¹⁷O, for the shell and along the axis where it's largest in HSE06, in MHz", "methods_and_checks": ["These are calculated by DFT in VASP, in HSE06, a dielectric-dependent PBE0, r²SCAN and PBEsol, all at HSE06's static structure, with no spin–orbit coupling. Even in the hybrids, a small isotropic part can be off by tens of per cent or more for that reason, as each record's tests on radicals show. Each cell has one k-point. For the same spin density a coupling goes as 1/S. Against measured couplings, HSE06's median error in size was 7% for nuclei other than transition-metal guests' own, which passed our check, and 39% for those, which missed it: d³ and d⁵ ions were too small, and the d⁷ and d⁸ ions of Co, Ni and Cu too large."], "members": [{"member": "F_i, S = 1/2", "HSE06": -267.0, "DD-PBE0": -266.0, "r²SCAN": -284.0, "PBEsol": -194.0}, {"member": "Li_Zn, S = 1/2", "HSE06": -304.0, "DD-PBE0": -305.0, "r²SCAN": -339.0, "PBEsol": -223.0}, {"member": "N_O, S = 1/2", "note": "on site 3 of O's 4 kinds (2 Ga and 2 Zn at a mean 2.03 Å in the crystal)", "HSE06": -21.5, "DD-PBE0": -21.5, "r²SCAN": -24.0, "PBEsol": -23.3}, {"member": "Zn_Ga, S = 1/2", "HSE06": -308.0, "DD-PBE0": -309.0, "r²SCAN": -343.0, "PBEsol": -217.0}], "agreement": {"margin": 1.0, "all methods": {"on_each_member's_sign": {"agree": 4, "disagree": 0}, "on_each_pair's_order": {"agree": 5, "disagree": 1}}, "DD-PBE0 against HSE06": {"on_each_member's_sign": {"agree": 4, "disagree": 0}, "on_each_pair's_order": {"agree": 6, "disagree": 0}, "mean_difference": -0.25, "mean_absolute_difference_as_percent_of_the_mean_size": 0.3, "mean_absolute_difference_in_changes_between_members_as_percent_of_their_mean_size": 0.8}, "r²SCAN against HSE06": {"on_each_member's_sign": {"agree": 4, "disagree": 0}, "on_each_pair's_order": {"agree": 6, "disagree": 0}, "mean_difference": -22.4, "mean_absolute_difference_as_percent_of_the_mean_size": 9.9, "mean_absolute_difference_in_changes_between_members_as_percent_of_their_mean_size": 12.9}, "PBEsol against HSE06": {"on_each_member's_sign": {"agree": 4, "disagree": 0}, "on_each_pair's_order": {"agree": 5, "disagree": 1}, "mean_difference": 60.8, "mean_absolute_difference_as_percent_of_the_mean_size": 27.4, "mean_absolute_difference_in_changes_between_members_as_percent_of_their_mean_size": 31.9}}}, {"quantity": "the principal hyperfine coupling of ⁶⁷Zn, for the shell and along the axis where it's largest in HSE06, in MHz", "methods_and_checks": ["These are calculated by DFT in VASP, in HSE06, a dielectric-dependent PBE0, r²SCAN and PBEsol, all at HSE06's static structure, with no spin–orbit coupling. Even in the hybrids, a small isotropic part can be off by tens of per cent or more for that reason, as each record's tests on radicals show. Each cell has one k-point. For the same spin density a coupling goes as 1/S. Against measured couplings, HSE06's median error in size was 7% for nuclei other than transition-metal guests' own, which passed our check, and 39% for those, which missed it: d³ and d⁵ ions were too small, and the d⁷ and d⁸ ions of Co, Ni and Cu too large."], "members": [{"member": "F_i, S = 1/2", "HSE06": -21.8, "DD-PBE0": -21.7, "r²SCAN": -22.2, "PBEsol": -18.5}, {"member": "Li_Zn, S = 1/2", "HSE06": -1.44, "DD-PBE0": -1.41, "r²SCAN": -2.32, "PBEsol": -2.95}, {"member": "N_O, S = 1/2", "note": "on site 3 of O's 4 kinds (2 Ga and 2 Zn at a mean 2.03 Å in the crystal)", "HSE06": -29.8, "DD-PBE0": -29.7, "r²SCAN": -32.9, "PBEsol": -29.6}, {"member": "Zn_Ga, S = 1/2", "HSE06": -21.1, "DD-PBE0": -21.0, "r²SCAN": -23.3, "PBEsol": -23.7}], "agreement": {"margin": 1.0, "all methods": {"on_each_member's_sign": {"agree": 4, "disagree": 0}, "on_each_pair's_order": {"agree": 5, "disagree": 0, "too_close_to_tell": 1}}, "DD-PBE0 against HSE06": {"on_each_member's_sign": {"agree": 4, "disagree": 0}, "on_each_pair's_order": {"agree": 5, "disagree": 0, "too_close_to_tell": 1}, "mean_difference": 0.0825, "mean_absolute_difference_as_percent_of_the_mean_size": 0.4, "mean_absolute_difference_in_changes_between_members_as_percent_of_their_mean_size": 0.2}, "r²SCAN against HSE06": {"on_each_member's_sign": {"agree": 4, "disagree": 0}, "on_each_pair's_order": {"agree": 5, "disagree": 0, "too_close_to_tell": 1}, "mean_difference": -1.64, "mean_absolute_difference_as_percent_of_the_mean_size": 8.9, "mean_absolute_difference_in_changes_between_members_as_percent_of_their_mean_size": 11.0}, "PBEsol against HSE06": {"on_each_member's_sign": {"agree": 4, "disagree": 0}, "on_each_pair's_order": {"agree": 5, "disagree": 0, "too_close_to_tell": 1}, "mean_difference": -0.152, "mean_absolute_difference_as_percent_of_the_mean_size": 10.3, "mean_absolute_difference_in_changes_between_members_as_percent_of_their_mean_size": 22.6}}}]}